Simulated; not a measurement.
{"material": "Pm-3m TbHg(100) on P4/nmm SnO(001)", "family": "metals on semiconductors and insulators", "design": {"substrate": "SnO", "film": "TbHg", "fit": 1}, "method": "One abrupt interface between two stoichiometric slabs in vacuum, at 0 K, with the film strained to the substrate. Indices are on the axes of each space group's standard setting. Each crystal was relaxed beforehand in r²SCAN+rVV10 in VASP. The learned potential PET-MAD ranked its faces and endings, and with D3 chose the arrangement, and but for magnetic metals and some other magnets set the film's thinning and inner displacements and each slab's far face, which DFT holds as they are. r²SCAN+rVV10 in our DFT code (PAW, 480 eV, dipole correction) relaxed up to 6 Å on each side of the interface, and the same atoms of each slab alone, for up to three pairs of endings. The values are those of the pair with the highest work of separation less the cost of its two cuts, which is the potential's less what the bare slabs gain in DFT. Band edges are those of the unstrained bulk crystals in HSE06, plus any spin–orbit shift from r²SCAN in VASP, lined up by the atoms' potentials in each slab's middle, and followed to the interface along any field there.", "check_against_measurements": {"summary": "The barriers were compared with published measurements on 249 pairs, whatever face was measured and with a pair's two barriers related by its measured gap, and were 0.45 eV off for electrons and 0.53 for holes (root mean square), with the largest misses on wide gaps. Their differences between two substrates under one metal beat predicting none, though for electrons only narrowly without the gaps of over 5 eV, but those between two metals on one substrate didn't: they were 0.44 eV off against 0.38, though 70% of those measured at 0.2 eV or more had the right sign. The works were compared with those of 62 pairs, mostly from liquid drops on ceramics or glass and then raised by 28% (the median by which the solid metals' calculated surface energies exceed their liquids' measured surface tensions), and were 0.76 J/m² too high on average, most of all on nitrides, SiC and diamond, and their differences were worse than predicting none (1.04 against 0.54 J/m²). The dipole is unchecked. Where two metals' barriers were calculated to differ by 0.65 eV or more, the measured difference was typically a third of that, so a ranking of metals is the calculation's, and may not hold in real contacts. The 25 electron barriers that were calculated at 0.6 eV or less, with 1.5 eV or more for holes, were 0.5 eV too low on average. About a fifth of the library was added after this comparison: most of its magnets, ordered alloys and semimetals, every crystal of over 24 atoms, and those with Pr, Nd or a noble gas. Eleven electron barriers with those metals, seven of them Cr's, were then 0.77 eV off, or 0.43 without Cr on BN, which was 2.2 eV too low. Three more were stopped unfinished.", "properties": {"electron barrier": {"bar": "missed, with an error in a change of substrate of 0.63 eV, against a bar of 0.40 and 1.31 for predicting no change", "least_change_taken_as_resolved": "0.65 eV"}, "hole barrier": {"bar": "missed, with an error in a change of substrate of 0.80 eV, against a bar of 0.40 and 1.71 for predicting no change", "least_change_taken_as_resolved": "0.8 eV"}}, "failed": {"a barrier's change between two metals on one substrate": "an error of 0.44 eV, against a bar of 0.40 and 0.38 for predicting no change", "work of separation": "an error in a change of 1.04 J/m², against a bar of 0.45 and 0.54 for predicting no change"}}, "known_limit": "Against measurements of liquid metals on crystals with a gap, this method's works of separation did worse than predicting no change. They are those of ideal, clean faces, and can be many times the measured ones, above all on diamond, SiC and nitrides. Where our DFT code holds a lanthanide's 4f shell in the core, it uses pslibrary's PAW files with an added f projector. That projector was set by agreement with VASP, so a repeat in VASP isn't wholly independent.", "warnings": ["The 4f electrons of Tb are held in the core, as for a trivalent atom, by pslibrary's PAW files with an added f projector that was set by agreement with VASP.", "Nothing tests how far the two crystals would react in time, or whether this interface could be grown. Other faces, endings or oxygen contents can give very different values."], "caution": "Some of these results are doubtful; see the notes after them.", "substrate": {"formula": "SnO", "space_group": "P4/nmm", "lattice_lengths_A": [3.797, 3.797, 4.771], "face": "(001)", "cells_in_the_ending": 1, "outer_planes_before_relaxing": "Sn, O₂ at 1.2 Å, Sn at 2.3 Å", "on_the_relaxed_bare_face": "each element's outermost atom lies at a depth of 0.0 Å for Sn and 1.2 Å for O", "hse06_gap_eV": 0.24, "r2scan_rvv10_gap_without_spin_orbit_coupling_eV": -0.01, "spin_orbit_coupling_included": true, "bare_ionisation_energy_eV": 4.37, "bare_electron_affinity_eV": 4.13}, "film": {"formula": "TbHg", "space_group": "Pm-3m", "lattice_lengths_A": [3.695, 3.695, 3.695], "face": "(100)", "cells_in_the_ending": 1, "outer_planes_before_relaxing": "Tb, Hg at 1.8 Å", "on_the_relaxed_bare_face": "each element's outermost atom lies at a depth of 0.0 Å for Tb and 1.4 Å for Hg", "note": "The lattice lengths are the unstrained crystal's, and the bare levels the strained film's.", "bare_work_function_eV": 3.29}, "fit": "1 cell of TbHg(100) on 1 of SnO(001), with [001] along [100], in 14.4 Å² and 28 atoms; the film is strained by +2.8% and +2.8% in the plane and −3.3% along its normal", "values": {"electron_barrier_eV": -0.12, "hole_barrier_eV": 0.37, "work_of_separation_J_per_m2": 1.09, "shortest_distance_across_A": 3.32, "interface_dipole_eV": -0.71}, "standard_errors": {"electron_barrier_eV": 0.2, "hole_barrier_eV": 0.2, "interface_dipole_eV": 0.2}, "definitions": {"electron_barrier_eV": "The substrate's conduction edge less the Fermi level.", "hole_barrier_eV": "The Fermi level less the substrate's valence edge.", "work_of_separation_J_per_m2": "The energy to part the interface into two relaxed slabs, with the film still strained.", "shortest_distance_across_A": "The shortest distance between an atom of the substrate and one of the film.", "interface_dipole_eV": "How far joining raises the film's levels against the substrate's, from where a common vacuum level puts them.", "standard_errors": "Rough allowances for tied endings, a field in a slab, charge in r²SCAN's bands or a semimetal's gap on the k-mesh. They aren't statistical, and leave out the method's own error."}, "search": ["the learned potential PET-MAD, with D3's dispersion, relaxed 32 placings of 2 pairs of endings, and has a work of separation of 1.28 J/m² for this one", "SnO ends, before relaxing and in one cell of its face, in Sn, O₂ at 1.2 Å, Sn at 2.3 Å", "TbHg ends, before relaxing and in one cell of its face, in Tb, Hg at 1.8 Å", "the potential has no spin, and was given Y in place of Tb"], "other_endings": ["in the same DFT with TbHg ending in Hg, Tb at 1.8 Å, which ranks 0.06 J/m² behind: electron barrier −0.09 eV, hole barrier 0.33 eV, dipole +0.36 eV and work of separation 1.02 J/m², with a bare work function of 4.40 eV for TbHg and Tb–Sn nearest across (its joined cell's furthest atom, of Hg, moved 0.33 Å; less sure, for charge in r²SCAN's own bands and a negative barrier)"], "bonding": "shortest distance across 3.32 Å (Tb–Sn, the film's atom first); contacts within 1.17 times their covalent radii and 0.7 Å of both atoms' shortest: Tb–Sn 13.9 per nm² at 3.32–3.33 Å", "structure": {"cell_A": [[3.797, 0.0, 0.0], [0.0, 3.797, 0.0], [0.0, 0.0, 50.4]], "symbols": "Sn O O Sn Sn O O Sn Sn O O Sn Sn O O Sn Sn O O Sn Hg Tb Hg Tb Hg Tb Hg Tb", "substrate_atoms": 20, "positions_from_the_learned_potential_A": [[3.79, 1.9, 7.02], [3.79, 0.0, 8.18], [1.89, 1.9, 8.18], [1.89, 0.0, 9.33], [0.0, 1.9, 11.92], [0.0, 0.0, 13.07], [1.9, 1.9, 13.07], [1.9, 0.0, 14.22], [0.0, 1.9, 16.69], [0.0, 0.0, 17.84], [1.9, 1.9, 17.84], [1.9, 0.0, 19.0], [0.0, 1.9, 21.46], [0.0, 0.0, 22.61], [1.9, 1.9, 22.61], [1.9, 0.0, 23.77], [0.0, 1.89, 26.27], [0.0, 3.79, 27.45], [1.9, 1.89, 27.45], [1.9, 3.79, 28.56], [1.89, 1.9, 43.38], [3.79, 3.8, 41.83], [1.89, 1.91, 39.98], [3.79, 0.01, 38.23], [1.89, 1.91, 36.44], [3.79, 0.0, 34.69], [1.89, 1.91, 32.8], [0.01, 0.0, 31.19]], "relaxed_positions_A": [[3.79, 1.9, 7.02], [3.79, 0.0, 8.18], [1.89, 1.9, 8.18], [1.89, 0.0, 9.33], [0.0, 1.9, 11.92], [0.0, 0.0, 13.07], [1.9, 1.9, 13.07], [1.9, 0.0, 14.22], [0.0, 1.9, 16.69], [0.0, 0.0, 17.84], [1.9, 1.9, 17.84], [1.9, 0.0, 19.0], [0.0, 1.9, 21.46], [0.0, 0.0, 22.61], [1.9, 1.9, 22.61], [1.9, 0.0, 23.77], [0.0, 1.89, 26.23], [0.0, 3.79, 27.36], [1.9, 1.89, 27.41], [1.9, 3.79, 28.54], [1.89, 1.89, 43.53], [3.79, 3.79, 41.98], [1.9, 1.91, 40.13], [3.79, 0.0, 38.38], [1.9, 1.9, 36.59], [3.8, 0.0, 34.79], [1.9, 1.9, 32.81], [-0.0, 0.0, 31.27]], "largest_force_eV_per_A": 0.02}, "notes_on_the_results": {"warnings": ["r²SCAN all but closes SnO's gap, so its edges are less sure.", "The Fermi level has reached r²SCAN's own conduction band, whose carriers hold it back, so the barriers are less sure. The edges are read just behind the relaxed atoms.", "A negative barrier's size isn't reliable, since the edges were corrected after the charge had settled, and the k-mesh misses the band's extremum. It means that there is little or no barrier, and that the other is about the gap."]}, "run_times": ["structure search with the learned potential PET-MAD and D3 (28 atoms): 113 s on 16 vCPUs (Intel Xeon).", "r²SCAN+rVV10 potentials and edges of a bulk crystal in our DFT code (4 atoms): 7 s on 16 vCPUs (Intel Xeon).", "HSE06 band edges of a bulk crystal in our DFT code (4 atoms): 8 s on 16 vCPUs (AMD EPYC).", "r²SCAN+rVV10 relaxation of a slab in our DFT code, 3 runs (20 to 28 atoms): 32 to 41 s each on 16 vCPUs (AMD EPYC).", "r²SCAN+rVV10 single point of a slab in our DFT code, 3 runs (20 to 28 atoms): 21 to 57 s each on 16 vCPUs (AMD EPYC).", "r²SCAN+rVV10 relaxation of a slab in our DFT code, 2 runs (8 atoms): 48 to 63 s each on 16 vCPUs (AMD EPYC).", "r²SCAN+rVV10 single point of a slab in our DFT code, 2 runs (8 atoms): 27 to 28 s each on 16 vCPUs (AMD EPYC)."]}